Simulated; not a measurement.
{"series": "Ordered monolayers: R = dodecyl; bare WC(0001), ending in W; 5.47 molecules per nm²", "what_changes": "the head", "about": "These values are gathered from the members' own records, and the series may have further members that aren't given here. A pair of members is compared in the methods that have both. The methods disagree on it if two put it in opposite orders, each by more than any stated margin, and it's otherwise too close to tell if one is within that margin. Signs are counted likewise. A percentage is null where the mean size is within the margin. Agreement between methods doesn't show that they're right.", "quantities": [{"quantity": "the energy of the equation, per molecule, in eV", "methods_and_checks": ["Plane-wave PAW DFT in VASP 6.6.1, at 0 K with no vibrations. rev-vdW-DF2 relaxed the structures, and r²SCAN+rVV10, optB88-vdW and BEEF-vdW are single points on those. These calculations missed our marks against measured monolayers, as their changes of work function are off by 69 to 87%, mostly too negative, and their energies are unchecked. A second, harder search of 55 random layers found a packing over 0.1 eV lower for 3 of them, by up to 0.3 eV (16%). It moved their changes of work function, which depend strongly on the packing, by about 0.14 eV (12%) on average, and by up to 1.6 eV."], "members": [{"member": "R–COOH → RCOO* + ½ H₂", "note": "A carboxylate has bent over, and binds through its carbon too, with two single C–O bonds. Its dipole is unlike the upright form's.", "rev-vdW-DF2": -3.07, "r²SCAN+rVV10": -3.14, "optB88-vdW": -3.55, "BEEF-vdW": -2.09}, {"member": "R–NH₂ → RNH₂*", "rev-vdW-DF2": -1.93, "r²SCAN+rVV10": -2.01, "optB88-vdW": -2.34, "BEEF-vdW": -1.2}, {"member": "R–SH → RS* + ½ H₂", "rev-vdW-DF2": -3.12, "r²SCAN+rVV10": -3.21, "optB88-vdW": -3.47, "BEEF-vdW": -2.31}], "agreement": {"margin": 0.1, "all methods": {"on_each_member's_sign": {"agree": 3, "disagree": 0}, "on_each_pair's_order": {"agree": 2, "disagree": 0, "too_close_to_tell": 1}}, "r²SCAN+rVV10 against rev-vdW-DF2": {"on_each_member's_sign": {"agree": 3, "disagree": 0}, "on_each_pair's_order": {"agree": 2, "disagree": 0, "too_close_to_tell": 1}, "mean_difference": -0.08, "mean_absolute_difference_as_percent_of_the_mean_size": 3.0, "mean_absolute_difference_in_changes_between_members_as_percent_of_their_mean_size": 1.7}, "optB88-vdW against rev-vdW-DF2": {"on_each_member's_sign": {"agree": 3, "disagree": 0}, "on_each_pair's_order": {"agree": 2, "disagree": 0, "too_close_to_tell": 1}, "mean_difference": -0.413, "mean_absolute_difference_as_percent_of_the_mean_size": 15.3, "mean_absolute_difference_in_changes_between_members_as_percent_of_their_mean_size": 10.9}, "BEEF-vdW against rev-vdW-DF2": {"on_each_member's_sign": {"agree": 3, "disagree": 0}, "on_each_pair's_order": {"agree": 2, "disagree": 0, "too_close_to_tell": 1}, "mean_difference": 0.84, "mean_absolute_difference_as_percent_of_the_mean_size": 31.0, "mean_absolute_difference_in_changes_between_members_as_percent_of_their_mean_size": 21.0}}}, {"quantity": "the change of work function, in eV", "methods_and_checks": ["Plane-wave PAW DFT in VASP 6.6.1, at 0 K with no vibrations. rev-vdW-DF2 relaxed the structures, and r²SCAN+rVV10, optB88-vdW and BEEF-vdW are single points on those. These calculations missed our marks against measured monolayers, as their changes of work function are off by 69 to 87%, mostly too negative, and their energies are unchecked. A second, harder search of 55 random layers found a packing over 0.1 eV lower for 3 of them, by up to 0.3 eV (16%). It moved their changes of work function, which depend strongly on the packing, by about 0.14 eV (12%) on average, and by up to 1.6 eV."], "members": [{"member": "R–COOH → RCOO* + ½ H₂", "note": "A carboxylate has bent over, and binds through its carbon too, with two single C–O bonds. Its dipole is unlike the upright form's.", "rev-vdW-DF2": -1.25, "r²SCAN+rVV10": -1.42, "optB88-vdW": -1.17, "BEEF-vdW": -1.15}, {"member": "R–NH₂ → RNH₂*", "rev-vdW-DF2": -3.05, "r²SCAN+rVV10": -3.22, "optB88-vdW": -3.05, "BEEF-vdW": -3.01}, {"member": "R–SH → RS* + ½ H₂", "rev-vdW-DF2": -2.47, "r²SCAN+rVV10": -2.72, "optB88-vdW": -2.42, "BEEF-vdW": -2.38}], "agreement": {"margin": 0.3, "all methods": {"on_each_member's_sign": {"agree": 3, "disagree": 0}, "on_each_pair's_order": {"agree": 3, "disagree": 0}}, "r²SCAN+rVV10 against rev-vdW-DF2": {"on_each_member's_sign": {"agree": 3, "disagree": 0}, "on_each_pair's_order": {"agree": 3, "disagree": 0}, "mean_difference": -0.197, "mean_absolute_difference_as_percent_of_the_mean_size": 8.7, "mean_absolute_difference_in_changes_between_members_as_percent_of_their_mean_size": 4.4}, "optB88-vdW against rev-vdW-DF2": {"on_each_member's_sign": {"agree": 3, "disagree": 0}, "on_each_pair's_order": {"agree": 3, "disagree": 0}, "mean_difference": 0.0433, "mean_absolute_difference_as_percent_of_the_mean_size": 1.9, "mean_absolute_difference_in_changes_between_members_as_percent_of_their_mean_size": 4.4}, "BEEF-vdW against rev-vdW-DF2": {"on_each_member's_sign": {"agree": 3, "disagree": 0}, "on_each_pair's_order": {"agree": 3, "disagree": 0}, "mean_difference": 0.0767, "mean_absolute_difference_as_percent_of_the_mean_size": 3.4, "mean_absolute_difference_in_changes_between_members_as_percent_of_their_mean_size": 3.3}}}]}